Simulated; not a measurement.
{"formula": "Hf2Rh5As", "space_group": "Pbam", "property": "orbital make-up of the electronic states", "method": {"name": "r²SCAN, with Löwdin's projections of the states", "program": "our DFT code", "known_error": "In our tests on 61 crystals, our DFT code and VASP agreed within 0.05 eV on a centre and 1 point on a share nine times in ten, but another choice of orbitals often changes a share by 10 to 60% of itself, and typically moves a centre by 0.1 eV, or by 0.3 for an early metal's d and 0.7 for a metal's p."}, "notes": ["Our DFT code projects the states on free atoms' orbitals, made orthogonal by Löwdin's method, and our own script averages over energy, so counts and shares are approximate.", "A shell's centre is the mean energy of the middle 80% of its filled states, over all its element's atoms, and its marks are the means around their 10% and 90% points. Its count includes its share of the bonds, so a formally empty shell has one too.", "Energies are from the Fermi level, and states are counted down to −12 eV, or −17 for Hf 5d, As 4s and As 4p. A shell may have gaps between its marks, so its centre is a mean and needn't be a level. Weight in a distant band can pull a mark far out, and the centre too.", "Densities of states are of both spins, and are converged to about 5%, except beside narrow peaks and in dips. Those at the Fermi level are averaged over about 0.1 eV, so beside a steep edge they take in its tail.", "The rest of the states lies in shells that aren't named, such as most elements' outer s, or in no orbital, as between the atoms. Most metals' empty p shells aren't projected on, so their neighbours' counts and shares take in part of that weight.", "These states are calculated without spin–orbit coupling, which would split Hf 5d."], "caution": "The crystal's structure or ground state is in some doubt; see the notes after the results.", "structure": {"cell": {"a": 5.573, "b": 10.812, "c": 4.021}, "sites": [["Hf", "4g", 0.1746, 0.1426, 0], ["Rh", "2b", 0, 0, 0.5], ["Rh", "4g", 0.1869, 0.3944, 0], ["Rh", "4h", 0.0684, 0.7429, 0.5], ["As", "2d", 0, 0.5, 0.5]], "relaxed_in": "r²SCAN", "starting_structure": "a guess, made by putting other elements into another crystal's structure, and relaxing or resizing it with learned potentials"}, "values": {"filled_shells": {"Hf 5d": {"electrons_per_atom": 2.8, "centre_eV": -3.55, "lower_mark_eV": -5.8, "upper_mark_eV": -1.4}, "Rh 4d": {"electrons_per_atom": 8.3, "centre_eV": -2.96, "lower_mark_eV": -5.0, "upper_mark_eV": -1.1}, "As 4s": {"electrons_per_atom": 1.5, "centre_eV": -12.79, "lower_mark_eV": -13.1, "upper_mark_eV": -7.6}, "As 4p": {"electrons_per_atom": 3.4, "centre_eV": -5.34, "lower_mark_eV": -6.9, "upper_mark_eV": -1.9}}, "states_at_the_fermi_level_per_eV_per_atom": 0.067, "mean_states_per_eV_per_atom_in_ranges_from_the_fermi_level": {"−1.5 to 0 eV": 0.7, "−0.3 to 0 eV": 0.38, "0 to 0.3 eV": 0.042, "0 to 1.5 eV": 0.46}, "shares_at_the_fermi_level_percent": {"Rh 4d": 85, "Hf 5d": 5, "As 4p": 4, "As 4s": 1, "the rest": 5}, "states_at_the_fermi_level_per_eV_per_atom_of_its_element": {"Hf 5d": 0.014, "Rh 4d": 0.091, "As 4s": 0.003, "As 4p": 0.02}}, "ground_state": {"method": "r²SCAN", "program": "our DFT code", "energy_above_hull_meV_per_atom": 0, "magnetic_order": "none"}, "notes_on_the_results": {"notes": ["Within 1.5 eV of the Fermi level the density of states, per eV and atom and averaged over about 0.1 eV, is highest (1.36) at the lower end of that range. Within 1.5 eV of the Fermi level it is lowest (0.035) at +0.10 eV.", "The remaining notes are on the crystal's structure and ground state.", "The ground state's bands, in r²SCAN, touch or overlap only slightly, and that functional can close a real gap."]}, "run_times": {"this_property": ["Our DFT code, r²SCAN single point with density of states (16 atoms, 252 k-points, 1,152-point k-mesh for the density of states): 2.0 min on 16 vCPUs (Intel Xeon)."]}}